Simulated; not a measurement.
{"formula": "Ca3Gd4O9", "space_group": "R3", "property": "magnetic ground state among collinear orders", "method": {"name": "r²SCAN", "program": "dft", "known_error": "On compounds whose moments are Gd's in our tests, it told rightly whether a magnet has a net moment or is an antiferromagnet in 74 of 88, and gave a net moment to 14 of the 68 antiferromagnets. Its competing phases and elements may have used one too. Put on one zero, their energies agreed within 0.13 meV per atom in nine of ten, but about one magnetic run in fifty ended in another state."}, "notes": ["The moments are spins alone, and a site's is that within a sphere whose radius is about 0.4 of its atom's shortest bond.", "A label such as Gd1 counts that element's sites, in the structure's order.", "The gap in r²SCAN is typically 20 to 30% too narrow, by our tests."], "caution": "Some of these results are doubtful; see the notes after them.", "values": {"magnetic_order": "antiferromagnetic", "kind_of_order_is_decided_in_this_method": false, "net_moment_μB_per_formula_unit": 0.0, "site_moments_μB": {"Gd1": [6.83, -6.83], "Gd2": [6.83, -6.83], "Gd3": [6.83, -6.83], "Gd4": [6.83, -6.83]}, "list_of_orders": [{"order": "the ground state's order (spins opposed in all of the Gd1–Gd2 pairs at 3.23 Å, all of the Gd3–Gd4 pairs at 3.33 Å, none of the Gd2–Gd3 pairs at 3.44 Å, all of the Gd1–Gd3 pairs at 4.24 Å, all of the Gd1–Gd4 pairs at 4.25 Å and all of the Gd2–Gd4 pairs at 4.30 Å)", "energy_meV_per_magnetic_atom": -0.9}, {"order": "spins opposed in all of the Gd1–Gd2 pairs at 3.23 Å, none of the Gd3–Gd4 pairs at 3.33 Å, none of the Gd2–Gd3 pairs at 3.44 Å, all of the Gd1–Gd3 pairs at 4.24 Å, all of the Gd1–Gd4 pairs at 4.25 Å and none of the Gd2–Gd4 pairs at 4.30 Å", "energy_meV_per_magnetic_atom": -0.7}, {"order": "spins opposed in all of the Gd1–Gd2 pairs at 3.23 Å, all of the Gd3–Gd4 pairs at 3.33 Å, 1/3 of the Gd2–Gd3 pairs at 3.44 Å, 2/3 of the Gd1–Gd3 pairs at 4.24 Å, 2/3 of the Gd1–Gd4 pairs at 4.25 Å and 2/3 of the Gd2–Gd4 pairs at 4.30 Å", "energy_meV_per_magnetic_atom": -0.6}, {"order": "parallel spins", "energy_meV_per_magnetic_atom": 0}]}, "structure": {"cell": {"a": 5.839, "c": 25.449}, "sites": [["Ca", "3a", 0, 0, 0], ["Ca", "3a", 0, 0, 0.1812], ["Ca", "3a", 0, 0, 0.5652], ["Gd", "3a", 0, 0, 0.3083], ["Gd", "3a", 0, 0, 0.4352], ["Gd", "3a", 0, 0, 0.7425], ["Gd", "3a", 0, 0, 0.8732], ["O", "9b", 0.023, 0.6506, 0.0372], ["O", "9b", 0.0411, 0.3372, 0.9236], ["O", "9b", 0.0436, 0.7079, 0.485]], "relaxed_in": "r²SCAN", "starting_structure": "a guess, made by putting other elements into a known structure and scaling its cell"}, "ground_state": {"method": "r²SCAN", "program": "dft", "energy_above_hull_meV_per_atom": 143}, "notes_on_the_results": {"notes": ["By their coarse meshes of k-points, the list's energies can be several meV off.", "The lowest orders that were compared lie within 1 meV per magnetic atom of each other, so in this method the crystal would order only below about 10 K, if at all, unless other pairs of spins couple more strongly.", "The crystal's relaxation moved far from the starting structure.", "The magnetic order is undecided, since the lowest states are too close to rank with confidence. One of them has a net moment of 14.0 μB per formula unit, and the values are for another. Spins are opposed in all of the Gd1–Gd2 pairs at 3.23 Å and in all of the Gd3–Gd4 pairs at 3.33 Å. The pairs that O bridges at over 140° are Gd–O–Gd at 4.25 Å (141°) and 4.30 Å (143°), all opposed.", "This is the lowest state found from 38 collinear starts. The list's distances and energies, per Gd, are from rougher runs with fewer k-points, on the structure relaxed from parallel spins. With the full k-points, and relaxed only where that promised a gain, this state lies 0.9 meV per Gd below parallel spins. Relaxing this order promised next to no gain, so its structure is the one to which the parallel start relaxed. The gap depends on the order: in r²SCAN and on the same k-points, another state, with a net moment of 14.0 μB per formula unit, has a gap that is 0.17 eV narrower. In the rougher runs, an opposed order at −0.4 meV per Gd has a gap in r²SCAN that is 0.38 eV wider than parallel spins'. The list leaves out further states, from −0.6 up."]}}